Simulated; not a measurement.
{"series": "The ideal strength of cubic perovskite crystals in tension along [1 1 0]", "what_changes": "the crystal", "about": "These values are gathered from the members' own records, and the series may have further members that aren't given here. A pair of members is compared in the methods that have both. The methods disagree on it if two put it in opposite orders, each by more than any stated margin, and it's otherwise too close to tell if one is within that margin. Signs are counted likewise. A percentage is null where the mean size is within the margin. Agreement between methods doesn't show that they're right.", "quantities": [{"quantity": "the peak stress, in GPa", "methods_and_checks": ["The ideal strength is the first peak of the true stress against the engineering strain, along a path that keeps the cell's periodicity and the symmetry that the load leaves. It is an upper bound for a crystal with no defects, and real ones usually fail far below it. Each functional followed its own path in VASP 6.6.1 (a patched build), but any value of HSE06's is an estimate from a single point. On the cases calculated so far, the main method missed its check against published measurements, most of them taken from abstracts or at second hand: the limit in tension should be at least the strength of the best whiskers, nanowires and sheets, and was 2.4 times that at the median of 31 axes. But it was over 10% below in 5, mostly fcc metals along [1 1 0], whose measurements are themselves doubtful. Over all, the order was right in 84% of the pairs whose measurements differ by over 30%."], "members": [{"member": "cubic perovskite KTaO3", "note": "In r²SCAN the path is already unstable at its first point, a strain of 1.0%, by a soft phonon at Γ. So the crystal wouldn't follow it. At the highest stress, r²SCAN has a state with moments of up to 0.15 μB that is 0.4 meV an atom lower. On the same structure its stress is about 61.3 GPa, against 62.5 without spin.", "r2SCAN": 62.5, "PBEsol": 59.0, "RPBE": 50.9, "HSE06": 66.5}, {"member": "cubic perovskite SrTiO3", "note": "In r²SCAN this structure is unstable, or nearly so, even with no load: its lowest phonon is 2.88i THz at Γ, and its stiffness's least eigenvalue 123 GPa. So the values are those of a crystal that may distort only as far as its cell and symmetry allow. At the highest stress, r²SCAN has a state with moments of up to 0.12 μB that is 0.5 meV an atom lower. On the same structure its stress is about 56.3 GPa, against 56.9 without spin.", "r2SCAN": 56.9, "PBEsol": 54.2, "RPBE": 46.0, "HSE06": 60.6}, {"member": "cubic perovskite BaZrO3", "note": "In r²SCAN the path becomes unstable at about 5.4% strain and 12.2 GPa, which is 24% of its highest stress, by a soft phonon at Γ. Beyond that the crystal would leave this path. It may fail there, or turn into a less symmetric form that carries more, which wasn't followed.", "r2SCAN": 50.9, "PBEsol": 49.0, "RPBE": 42.0, "HSE06": 53.0}, {"member": "cubic perovskite BaSnO3", "note": "In r²SCAN the path becomes unstable at about 10.5% strain and 21.6 GPa, which is 53% of its highest stress, by a soft phonon at q = (0.5, 0.5, 0). Beyond that the crystal would leave this path. It may fail there, or turn into a less symmetric form that carries more, which wasn't followed. At the highest stress, r²SCAN has a state with moments of up to 0.1 μB that is 1.7 meV an atom lower. On the same structure its stress is about 39.7 GPa, against 40.4 without spin.", "r2SCAN": 40.4, "PBEsol": 37.1, "RPBE": 30.0, "HSE06": 44.7}], "agreement": {"margin": 0.2, "all methods": {"on_each_member's_sign": {"agree": 4, "disagree": 0}, "on_each_pair's_order": {"agree": 6, "disagree": 0}}, "PBEsol against r2SCAN": {"on_each_member's_sign": {"agree": 4, "disagree": 0}, "on_each_pair's_order": {"agree": 6, "disagree": 0}, "mean_difference": -2.85, "mean_absolute_difference_as_percent_of_the_mean_size": 5.4, "mean_absolute_difference_in_changes_between_members_as_percent_of_their_mean_size": 7.5}, "RPBE against r2SCAN": {"on_each_member's_sign": {"agree": 4, "disagree": 0}, "on_each_pair's_order": {"agree": 6, "disagree": 0}, "mean_difference": -10.4, "mean_absolute_difference_as_percent_of_the_mean_size": 19.8, "mean_absolute_difference_in_changes_between_members_as_percent_of_their_mean_size": 11.9}, "HSE06 against r2SCAN": {"on_each_member's_sign": {"agree": 4, "disagree": 0}, "on_each_pair's_order": {"agree": 6, "disagree": 0}, "mean_difference": 3.53, "mean_absolute_difference_as_percent_of_the_mean_size": 6.7, "mean_absolute_difference_in_changes_between_members_as_percent_of_their_mean_size": 9.5}}}, {"quantity": "the strain at the peak, in per cent", "methods_and_checks": ["The ideal strength is the first peak of the true stress against the engineering strain, along a path that keeps the cell's periodicity and the symmetry that the load leaves. It is an upper bound for a crystal with no defects, and real ones usually fail far below it. Each functional followed its own path in VASP 6.6.1 (a patched build), but any value of HSE06's is an estimate from a single point. On the cases calculated so far, the main method missed its check against published measurements, most of them taken from abstracts or at second hand: the limit in tension should be at least the strength of the best whiskers, nanowires and sheets, and was 2.4 times that at the median of 31 axes. But it was over 10% below in 5, mostly fcc metals along [1 1 0], whose measurements are themselves doubtful. Over all, the order was right in 84% of the pairs whose measurements differ by over 30%."], "members": [{"member": "cubic perovskite KTaO3", "note": "In r²SCAN the path is already unstable at its first point, a strain of 1.0%, by a soft phonon at Γ. So the crystal wouldn't follow it. At the highest stress, r²SCAN has a state with moments of up to 0.15 μB that is 0.4 meV an atom lower. On the same structure its stress is about 61.3 GPa, against 62.5 without spin.", "r2SCAN": 37.5, "PBEsol": 37.5, "RPBE": 35.0}, {"member": "cubic perovskite SrTiO3", "note": "In r²SCAN this structure is unstable, or nearly so, even with no load: its lowest phonon is 2.88i THz at Γ, and its stiffness's least eigenvalue 123 GPa. So the values are those of a crystal that may distort only as far as its cell and symmetry allow. At the highest stress, r²SCAN has a state with moments of up to 0.12 μB that is 0.5 meV an atom lower. On the same structure its stress is about 56.3 GPa, against 56.9 without spin.", "r2SCAN": 40.0, "PBEsol": 42.5, "RPBE": 40.0}, {"member": "cubic perovskite BaZrO3", "note": "In r²SCAN the path becomes unstable at about 5.4% strain and 12.2 GPa, which is 24% of its highest stress, by a soft phonon at Γ. Beyond that the crystal would leave this path. It may fail there, or turn into a less symmetric form that carries more, which wasn't followed.", "r2SCAN": 42.5, "PBEsol": 40.0, "RPBE": 40.0}, {"member": "cubic perovskite BaSnO3", "note": "In r²SCAN the path becomes unstable at about 10.5% strain and 21.6 GPa, which is 53% of its highest stress, by a soft phonon at q = (0.5, 0.5, 0). Beyond that the crystal would leave this path. It may fail there, or turn into a less symmetric form that carries more, which wasn't followed. At the highest stress, r²SCAN has a state with moments of up to 0.1 μB that is 1.7 meV an atom lower. On the same structure its stress is about 39.7 GPa, against 40.4 without spin.", "r2SCAN": 35.0, "PBEsol": 32.5, "RPBE": 32.5}], "agreement": {"margin": 2.0, "all methods": {"on_each_member's_sign": {"agree": 4, "disagree": 0}, "on_each_pair's_order": {"agree": 5, "disagree": 1}}, "PBEsol against r2SCAN": {"on_each_member's_sign": {"agree": 4, "disagree": 0}, "on_each_pair's_order": {"agree": 5, "disagree": 1}, "mean_difference": -0.625, "mean_absolute_difference_as_percent_of_the_mean_size": 4.8, "mean_absolute_difference_in_changes_between_members_as_percent_of_their_mean_size": 70.0}, "RPBE against r2SCAN": {"on_each_member's_sign": {"agree": 4, "disagree": 0}, "on_each_pair's_order": {"agree": 5, "disagree": 0, "too_close_to_tell": 1}, "mean_difference": -1.88, "mean_absolute_difference_as_percent_of_the_mean_size": 4.8, "mean_absolute_difference_in_changes_between_members_as_percent_of_their_mean_size": 30.0}}}]}